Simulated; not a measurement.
{"property": "nucleation of a metal on a surface: a small cluster, flat against heaped", "metal": "Ag", "atoms": 5, "substrate": "Ru(0001), with a quarter layer of O in hcp hollows (2×2)", "series": ["Ag clusters on Ru(0001), with a quarter layer of O in hcp hollows (2×2), by the number of atoms", "Clusters of 5 atoms on Ru(0001), with a quarter layer of O in hcp hollows (2×2), by the metal", "Clusters of 5 Ag atoms, by the substrate"], "slab": "The slab was cut from the bulk crystal, with 4 atomic layers. The lowest 2 are held at the bulk's places. Its cell has 68 atoms.", "method": "Plane-wave PAW DFT, with a dipole correction, a 3×3 k-mesh and 0.15 eV of Gaussian smearing, from which the energies are extrapolated to none. r²SCAN+rVV10 (cutoff 570 eV) chose the structures. RPBE (510 eV) and PBEsol (510 eV) relaxed those again wherever they give a value, with no wider search. All are on r²SCAN+rVV10's lattice. In the DFT code each final energy had a search for lower electronic states with collinear spins, which doesn't try every magnetic order. There is no spin–orbit, zero-point or thermal term, and no vibrations were calculated. The free atom is in each method's lowest state, which needn't be the real atom's.", "search": "The learned potentials PET-MAD-S v1.6.0 and PET-OMat-S v1.0.0 (with D3) and a third one relaxed 470 random, grown and altered starts, and any that split or came within 4.3 Å of its periodic image was dropped. r²SCAN+rVV10 at 450 eV on a 2×2 k-mesh shifted off Γ began to relax 22 of their low structures, and went on with 6, of which 3 had the full settings. A potential also chose some of the relaxations' steps, but every structure here ends on DFT's own forces (at most 0.06 eV/Å, or 0.08 in the other relaxed methods).", "definitions": "A cluster is heaped if an atom sits on top of others, or stands over 1.2 Å above one and clearly further from the slab, so an upright one counts. Any other is called flat, and can be tilted, puckered or even three-dimensional. Either may be a saddle. One under which a bond of the slab has parted counts apart, as reacted. Reactions, alloying and defects weren't searched for. But for their difference, the energies are of the lower of flat and heaped, and a positive binding is a gain.", "known_errors": "This method missed our own marks against measurements. In r²SCAN+rVV10, dimers' binding on metals had a median error of 47% (0.09 eV; always guessing the measured median gives 34%), too strong in 6 of 14, with the right sign in 10 of 11 changes over 0.1 eV. Lone atoms' binding, nearly all on metals, had a median error of 26% (0.53 eV; always guessing the measured median gives 15%), too strong in 21 of 26, with the right sign in 48 of 62 changes over 0.1 eV. Whether the flat cluster of six is the lower gave the observed wetting in 50 of 59 pairs, and wrongly said 'wets' in 9 and 'does not wet' in 0, while guessing that metals alone are wetted gets 50. No nitride, silica or passivated face was among these. A search of twice the effort from another seed, on 25 random pairs of this sort, ended over 0.1 eV lower for 8 of 129 structures and as much higher for 1 (by at most 1.2 eV, or 11% of that one's binding against free atoms). It found 6 forms that the first hadn't, and missed 3. With a denser mesh (and a metal one layer thicker) or a wider sheet, the binding per atom of 12 clusters of four against free atoms moved by at most 0.09 eV (2%). Heaped less flat moved by at most 0.11 eV (10% of its mean size), but for one case whose new search missed the lowest heap, by 2.0 eV.", "doubts": ["Some of these results are doubtful; see the notes after them."], "energies_eV": {"heaped less flat, for the whole cluster (positive if flat is lower)": {"r²SCAN+rVV10": 0.42, "RPBE": -0.03, "PBEsol": 0.35}, "binding per atom, against lone adatoms": {"r²SCAN+rVV10": 0.19, "RPBE": 0.03, "PBEsol": 0.17}, "binding of the last atom, against a lone adatom": {"r²SCAN+rVV10": 0.25, "RPBE": -0.07, "PBEsol": 0.24}, "energy per atom over the bulk metal": {"r²SCAN+rVV10": 0.4, "RPBE": 0.3, "PBEsol": 0.4}, "binding per atom, against free atoms": {"r²SCAN+rVV10": 2.77, "RPBE": 1.72, "PBEsol": 2.69}, "binding against two clusters, of 3 and 2 atoms": {"r²SCAN+rVV10": 0.16, "RPBE": -0.02, "PBEsol": 0.15}}, "agreement_on_the_sign": {"heaped less flat, for the whole cluster (positive if flat is lower)": "too close to tell, as a value is within 0.05 eV of zero", "binding per atom, against lone adatoms": "too close to tell, as a value is within 0.04 eV of zero"}, "structures_in_r²SCAN+rVV10": {"surface_cell_ang": [[10.79, 0.0], [-5.39, 9.34]], "flat": {"shape": "planar", "raised_atoms": 0, "distances_between_neighbours_ang": [2.75, 2.75, 2.77, 2.8, 2.8, 2.86], "each_atom's_nearest_in_the_slab_ang": ["Ru 2.85, Ru 2.85, Ru 2.92, O 3.07, O 3.08", "Ru 2.78, Ru 2.80, Ru 2.81, O 3.00, O 3.03", "Ru 2.77, Ru 2.78, Ru 2.86, O 2.99, O 2.99", "Ru 2.77, Ru 2.78, Ru 2.86, O 2.99, O 2.99", "Ru 2.78, Ru 2.80, Ru 2.81, O 3.00, O 3.03"], "heights_over_the_clean_slab's_highest_atom_but_H_ang": [1.28, 1.17, 1.19, 1.19, 1.17], "largest_move_of_a_slab_atom_but_H_ang": 0.12, "bader_charge_e": 0.4, "atoms'_Hirshfeld_moments_muB": [0.0, 0.0, 0.0, 0.0, 0.0], "moment_of_the_cell_muB": 0.0, "work_function_eV": 4.03, "binding_within_the_cluster_lifted_off_and_frozen_eV": 6.22, "binding_of_that_frozen_cluster_to_the_slab_eV": 7.62, "distance_to_its_periodic_image_ang": 5.2, "atoms_from_its_middle_ang": ["Ag 0.01 -0.01 0.08", "Ag -2.79 -0.04 -0.03", "Ag 2.76 0.01 -0.01", "Ag 1.38 -2.40 -0.01", "Ag -1.36 2.44 -0.03"], "nearest_slab_atoms_ang": ["Ru 2.66 -3.18 -2.34", "Ru 4.08 -0.72 -2.34", "Ru -2.65 1.53 -2.32", "Ru 0.08 -3.18 -2.34", "Ru 2.80 1.52 -2.34", "Ru -0.04 1.53 -2.32", "Ru -1.34 -0.73 -2.32", "Ru -4.03 -0.79 -2.43", "Ru -1.33 3.89 -2.43", "Ru 1.37 -0.79 -2.38", "O 1.44 2.40 -1.19", "O -1.36 -2.44 -1.19", "O 4.13 -2.38 -1.18", "O -4.13 2.38 -1.19"]}, "heaped": {"shape": "three-dimensional", "raised_atoms": 1, "distances_between_neighbours_ang": [2.71, 2.73, 2.73, 2.79, 2.83, 2.83, 2.84], "each_atom's_nearest_in_the_slab_ang": ["Ru 2.77, Ru 2.78, Ru 2.93, O 2.98, O 3.09", "Ru 2.76, Ru 2.76, Ru 2.91, O 2.99, O 3.01", "Ru 2.76, Ru 2.76, Ru 2.90, O 2.96, O 3.00", "Ru 2.75, Ru 2.78, Ru 2.78, O 2.94, O 3.04", "Ru 4.59"], "heights_over_the_clean_slab's_highest_atom_but_H_ang": [1.23, 1.2, 1.19, 1.15, 3.38], "largest_move_of_a_slab_atom_but_H_ang": 0.11, "bader_charge_e": 0.41, "atoms'_Hirshfeld_moments_muB": [0.0, 0.0, 0.0, 0.0, 0.0], "moment_of_the_cell_muB": 0.0, "work_function_eV": 3.91, "binding_within_the_cluster_lifted_off_and_frozen_eV": 5.81, "binding_of_that_frozen_cluster_to_the_slab_eV": 7.62, "distance_to_its_periodic_image_ang": 5.2, "atoms_from_its_middle_ang": ["Ag 0.31 -0.83 -0.41", "Ag 1.70 1.63 -0.43", "Ag -1.13 1.61 -0.44", "Ag -1.16 -3.20 -0.48", "Ag 0.28 0.80 1.75"], "nearest_slab_atoms_ang": ["Ru 0.29 -3.81 -2.74", "Ru 1.70 3.11 -2.75", "Ru 2.98 0.87 -2.75", "Ru -2.43 0.89 -2.76", "Ru -1.14 3.11 -2.76", "Ru 1.57 -1.58 -2.76", "Ru -2.43 -3.88 -2.86", "Ru -1.02 -1.57 -2.73", "Ru 0.28 0.80 -2.83", "O 0.31 -5.49 -1.60", "O -2.53 -0.73 -1.61", "O 3.04 -0.79 -1.60", "O 0.27 3.99 -1.61"]}}, "lone_adatom": {"binding_against_the_free_atom_eV": {"r²SCAN+rVV10": 2.58, "RPBE": 1.68, "PBEsol": 2.51}, "in_r²SCAN+rVV10": {"each_atom's_nearest_in_the_slab_ang": ["Ru 2.72, Ru 2.72, Ru 2.73"], "heights_over_the_clean_slab's_highest_atom_but_H_ang": [1.15], "largest_move_of_a_slab_atom_but_H_ang": 0.04, "bader_charge_e": 0.16, "atoms'_Hirshfeld_moments_muB": [0.0], "moment_of_the_cell_muB": 0.0, "work_function_eV": 4.58}}, "free_atom's_unpaired_electrons": {"r²SCAN+rVV10": 1.0, "RPBE": 1.0, "PBEsol": 1.0}, "bulk_metal_cohesive_energy_eV": {"r²SCAN+rVV10": 3.17, "RPBE": 2.02, "PBEsol": 3.09}, "clean_slab_in_r²SCAN+rVV10": {"work_function_eV": 5.3}, "other_runs": "Those of the lone adatom, the clean slab and the other references are in this pair's record of two atoms, and each smaller cluster's in its own.", "notes_on_the_results": {"doubts": ["With 5 Ag a learned potential gave a lower structure that came too near its periodic image, such as an endless chain, so a larger cell may hold a lower and longer shape.", "The clean slab is magnetic in r²SCAN+rVV10, which may be an artefact, and the energies there include whatever of that magnetism the metal quenches."]}, "run_times": ["relaxations with a learned potential, and not DFT, 5 runs (73 atoms): 1 to 16 s each on one shared H100.", "search for a cluster's structures on the learned potential PET-MAD-S v1.6.0 (73 atoms): 302 s on 8 vCPUs (Intel Xeon).", "search for a cluster's structures on the learned potential PET-OMat-S v1.0.0 (73 atoms): 232 s on 8 vCPUs (Intel Xeon).", "r²SCAN+rVV10 points of a first look at a cluster, in the DFT code, 11 runs (73 atoms): 61 to 269 s each on 8 vCPUs (AMD EPYC, AMD EPYC 9755, Intel Xeon).", "r²SCAN+rVV10 points of a first look at a cluster (first steps chosen on PET-MAD-S v1.6.0, corrected to them), in the DFT code, 4 runs (73 atoms): 74 to 176 s each on 8 vCPUs (AMD EPYC, AMD EPYC 9755, Intel Xeon).", "r²SCAN+rVV10 points of a first look at a cluster (first steps chosen on PET-OMat-S v1.0.0, corrected to them), in the DFT code, 7 runs (73 atoms): 104 to 267 s each on 8 vCPUs (AMD EPYC, AMD EPYC 9755, Intel Xeon).", "r²SCAN+rVV10 points that relax a cluster, with the search for lower states (first steps chosen on PET-MAD-S v1.6.0, corrected to them), in the DFT code (73 atoms): 2,833 s on 16 vCPUs (Intel Xeon).", "r²SCAN+rVV10 points that relax a cluster, with the search for lower states (first steps chosen on PET-OMat-S v1.0.0, corrected to them), in the DFT code, 2 runs (73 atoms): 4,073 to 4,867 s each on 16 vCPUs (AMD EPYC 9755, Intel Xeon).", "RPBE points that relax a cluster, with the search for lower states (first steps chosen on PET-MAD-S v1.6.0, corrected to them), in the DFT code (73 atoms): 356 s on 16 vCPUs (AMD EPYC 9R45).", "PBEsol points that relax a cluster, with the search for lower states (first steps chosen on PET-MAD-S v1.6.0, corrected to them), in the DFT code (73 atoms): 489 s on 16 vCPUs (AMD EPYC).", "r²SCAN+rVV10 single points of a cluster lifted off its slab, with the search for lower states, in the DFT code, 2 runs (5 atoms): 179 to 335 s each on 8 vCPUs (AMD EPYC 9755, Intel Xeon).", "RPBE points that relax a cluster, with the search for lower states (first steps chosen on PET-OMat-S v1.0.0, corrected to them), in the DFT code (73 atoms): 1,187 s on 16 vCPUs (Intel Xeon).", "PBEsol points that relax a cluster, with the search for lower states (first steps chosen on PET-OMat-S v1.0.0, corrected to them), in the DFT code (73 atoms): 311 s on 16 vCPUs (AMD EPYC)."]}